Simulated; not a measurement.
{"formula": "Rb3GdSi2O7", "space_group": "P6_3/mmc", "property": "Bader charges", "method": {"name": "r²SCAN, with Bader's analysis of the density", "program": "our DFT code", "known_error": "In our tests on over 100 crystals, our DFT code's and VASP's mean charges of an element differed by 0.01 e in the median, and by about 0.3 e at most, in perchlorates, where our DFT code's match a calculation with all the electrons."}, "notes": ["Sites are numbered by element in the order of the structure's list, and are given only where an element's atoms differ by 0.05 e or more.", "A Bader charge is not an oxidation state: in a salt it's usually smaller, and in an alloy it also counts how the atoms share the space.", "Our own script averages the atoms' charges, and gives any maximum of the density on a bond between two like atoms of a non-metal or metalloid to those atoms.", "The remaining notes are on the crystal's structure and ground state.", "The gap in r²SCAN is typically 20 to 30% too narrow, by our tests.", "r²SCAN can choose the wrong magnetic order, or give one to a crystal that really has none."], "caution": "The crystal's structure or ground state is in some doubt; see the notes after the results.", "structure": {"cell": {"a": 5.908, "c": 14.205}, "sites": [["Rb", "2b", 0, 0, 0.25], ["Rb", "4f", "1/3", "2/3", 0.596], ["Gd", "2a", 0, 0, 0], ["Si", "4f", "1/3", "2/3", 0.1327], ["O", "2c", "1/3", "2/3", 0.25], ["O", "12k", 0.1826, 0.3652, 0.0962]], "relaxed_in": "r²SCAN", "starting_structure": "a guess, made by putting other elements into another crystal's structure, and relaxing or resizing it with learned potentials"}, "values": {"mean_charges_e": {"Rb": 0.85, "Gd": 2.23, "Si": 3.31, "O": -1.63}, "charges_of_unlike_sites_e": {"O1": -1.72, "O2": -1.61}, "mean_basin_volumes_Å3": {"Rb": 24.7, "Gd": 14.5, "Si": 2.8, "O": 16.6}}, "ground_state": {"method": "r²SCAN", "program": "our DFT code", "energy_above_hull_meV_per_atom": 0, "magnetic_order": "ferromagnetic", "kind_of_order_is_decided_in_this_method": false}, "notes_on_the_results": {"notes": ["The remaining notes are on the crystal's structure and ground state.", "The magnetic order is undecided, since the lowest states are too close to rank with confidence."]}, "run_times": {"this_property": ["Our DFT code, r²SCAN single point with Bader charges (26 atoms, 147 k-points, spin-polarised): 30 s on 16 vCPUs (AMD EPYC)."]}}